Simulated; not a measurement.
{"title": "Pt dissolved in IrAl", "series": ["Guests in IrAl, on the Al site", "Guests in IrAl, on the Ir site", "Pt in intermetallic compounds, on a host atom's site"], "method": "Plane-wave PAW DFT in our DFT code, in a neutral periodic cell of the ideal crystal, of fixed size, at 0 K, with no zero-point energy or spin–orbit coupling. The learned potential PET-OMat-S 1.0 proposed starting structures, and gives none of the values. r²SCAN relaxed them with quicker settings: a 2×2×2 k-mesh, a smearing of 0.2 eV, coarser grids, larger cores for a host's late metals, and plane waves that fade out around 390 eV. r²SCAN's energies are single points at those structures, on a 5×5×5 mesh (interpolated from a coarser one) with that cutoff at 570 eV and a search for lower electronic and magnetic states, and are extrapolated from a smearing of 0.1 eV to none. PBEsol, RPBE and optB86b-vdW gave single points on the coarse mesh, with spin only where r²SCAN has moments and with those structures stretched to each one's own lattice, and take r²SCAN's correction for the mesh.", "definitions": "A solution energy is that of putting one guest atom in the crystal, and is positive where that costs energy. The guest comes from face-centred cubic Pt. A removed host atom joins its own pure element (face-centred cubic Ir; face-centred cubic Al), so energies for different sites aren't for one equilibrium. A relaxation volume is by how much the defect would swell a free crystal, from the cell's pressure. The strain energy is roughly what that swelling would take off the solution energy, and hasn't been taken off.", "known_errors": "These solution energies haven't been checked against measurements. In tests, a final mesh 1.6 times as dense moved 9 solution energies by 0.03 eV on average (0.9% of their size, and 0.06 eV at most). Cells of twice the size moved 15 solution energies by 0.05 eV on average (1.4% of their size, and 0.19 eV at most). VASP in our DFT code's place moved 9 solution energies by 0.01 eV on average (0.3% of their size, and 0.03 eV at most).", "doubts": ["Some of these results are doubtful; see the notes after them."], "host": {"name": "IrAl", "structure": "CsCl type", "space_group": "Pm-3m (221)", "r²SCAN lattice constants, Å": [2.994, 2.994, 2.994], "r²SCAN bulk modulus, GPa": 250, "supercell": "108 sites, at least 12.7 Å from their images", "formation energy, eV per atom": {"r²SCAN": -1.04, "PBEsol": -0.93, "RPBE": -0.92, "optB86b-vdW": -0.93}, "r²SCAN mean Bader charges, e": {"Ir": -2.33, "Al": 2.33}}, "sites": {"on the Ir site": {"solution energy, eV": {"against pure Ir": {"r²SCAN": 0.57, "PBEsol": 0.41, "RPBE": 0.42, "optB86b-vdW": 0.43}}, "agreement": "r²SCAN, PBEsol, RPBE and optB86b-vdW put it from 0.41 to 0.57 eV, a spread of 28% of r²SCAN's value.", "in r²SCAN": {"guest's nearest atoms' distances, Å": {"Al": [2.6, 2.6, 2.61, 2.61, 2.61, 2.61, 2.61, 2.61], "Ir": [3.0, 3.0, 3.01, 3.01, 3.01, 3.01]}, "guest's Bader charge, e": -2.12, "guest's Bader volume, Å³": 22.4, "guest's moment, μB": 0.0, "relaxation volume, Å³": 2.2, "those distances in the perfect crystal, Å": {"Al": [2.59, 2.59, 2.59, 2.59, 2.59, 2.59, 2.59, 2.59], "Ir": [2.99, 2.99, 2.99, 2.99, 2.99, 2.99]}, "guest's distance from the site, Å": 0.0, "largest move of a host atom, Å": 0.02, "strain energy of the fixed cell, eV": 0.0, "atoms around the guest (x y z from it, Å)": "Al -1.50 -1.50 1.50; Al -1.50 -1.50 -1.50; Al 1.51 -1.50 1.50; Al 1.51 -1.50 -1.50; Al -1.50 1.51 1.50; Al -1.50 1.51 -1.50; Al 1.51 1.51 1.50; Al 1.51 1.51 -1.51; Ir -3.00 0.00 0.00; Ir 0.00 0.00 -3.00; Ir 0.00 0.00 3.01; Ir 3.01 0.00 0.00; Ir 0.00 3.01 0.00; Ir 0.00 -3.01 0.00"}}, "on the Al site": {"solution energy, eV": {"against pure Al": {"r²SCAN": 2.86, "PBEsol": 2.54, "RPBE": 2.38, "optB86b-vdW": 2.43}}, "agreement": "r²SCAN, PBEsol, RPBE and optB86b-vdW put it from 2.38 to 2.86 eV, a spread of 17% of r²SCAN's value.", "in r²SCAN": {"guest's nearest atoms' distances, Å": {"Ir": [2.69, 2.69, 2.69, 2.69, 2.69, 2.69, 2.69, 2.69], "Al": [2.94, 2.94, 2.94, 2.94, 2.95, 2.95]}, "guest's Bader charge, e": -0.57, "guest's Bader volume, Å³": 15.9, "guest's moment, μB": 0.0, "relaxation volume, Å³": 4.7, "those distances in the perfect crystal, Å": {"Ir": [2.59, 2.59, 2.59, 2.59, 2.59, 2.59, 2.59, 2.59], "Al": [2.99, 2.99, 2.99, 2.99, 2.99, 2.99]}, "guest's distance from the site, Å": 0.0, "largest move of a host atom, Å": 0.09, "strain energy of the fixed cell, eV": 0.01, "atoms around the guest (x y z from it, Å)": "Ir -1.55 -1.55 -1.56; Ir 1.55 -1.55 1.56; Ir -1.55 1.55 -1.56; Ir -1.55 -1.55 1.56; Ir 1.55 -1.55 -1.56; Ir -1.55 1.55 1.56; Ir 1.55 1.55 -1.56; Ir 1.55 1.55 1.56; Al 2.94 0.00 0.00; Al -2.94 0.00 0.00; Al 0.00 -2.94 0.00; Al 0.00 2.94 0.00; Al 0.00 0.00 -2.95; Al 0.00 0.00 2.95"}}}, "notes_on_the_results": {"doubts": ["In r²SCAN this ideal crystal would gain by forming vacancies at any chemical potentials, so a real one probably differs from it, and nothing is given for an equilibrium.", "In r²SCAN the guest and a vacancy on the Al sites still repel by 0.30 eV when 5.19 Å apart. If that comes from the cell's size, that site's solution, binding and activation energies are off by up to as much."]}, "run_times": ["r²SCAN relaxation of the perfect supercell, in our DFT code (108 atoms): 48 s on 16 vCPUs (AMD EPYC).", "r²SCAN single points at the full cutoff, on the fine mesh with a search for lower electronic states, and on the coarse mesh, in our DFT code, 3 runs (108 atoms): 36 to 42 s each on one H100.", "single points in PBEsol, RPBE, optB86b-vdW, in our DFT code, 3 runs (108 atoms): 11 to 17 s each on one H100.", "relaxations of a reference crystal or molecule in each functional, in our DFT code, 8 runs (1 to 2 atoms): 6 to 15 s each on 8 vCPUs (AMD EPYC).", "a search for single sites' forms with the learned potential PET-OMat-S 1.0, which only proposes structures, 2 runs (108 atoms): 44 s each on 4 vCPUs (AMD EPYC, Intel Xeon).", "r²SCAN relaxations of one site, in our DFT code, 2 runs (108 atoms): 40 to 49 s each on 8 vCPUs (AMD EPYC 9755)."]}